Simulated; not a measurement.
{"formula": "Y3PtIn5", "space_group": "P-62m", "property": "orbital make-up of the electronic states", "method": {"name": "r²SCAN, with Löwdin's projections of the states", "program": "our DFT code", "known_error": "In our tests on 61 crystals, our DFT code and VASP agreed within 0.05 eV on a centre and 1 point on a share nine times in ten, but another choice of orbitals often changes a share by 10 to 60% of itself, and typically moves a centre by 0.1 eV, or by 0.3 for an early metal's d and 0.7 for a metal's p."}, "notes": ["Our DFT code projects the states on free atoms' orbitals, made orthogonal by Löwdin's method, and our own script averages over energy, so counts and shares are approximate.", "A shell's centre is the mean energy of the middle 80% of its filled states, over all its element's atoms, and its marks are the means around their 10% and 90% points. Its count includes its share of the bonds, so a formally empty shell has one too.", "Energies are from the Fermi level, and states are counted down to −12 eV, or −17 for Y 4d, In 5s and In 5p. A shell may have gaps between its marks, so its centre is a mean and needn't be a level. Weight in a distant band can pull a mark far out, and the centre too.", "Densities of states are of both spins, and are converged to about 5%, except beside narrow peaks and in dips. Those at the Fermi level are averaged over about 0.1 eV, so beside a steep edge they take in its tail.", "The rest of the states lies in shells that aren't named, such as most elements' outer s, or in no orbital, as between the atoms. Most metals' empty p shells aren't projected on, so their neighbours' counts and shares take in part of that weight.", "The d shell of Y is wide enough to take in part of the neighbours' states, so its weight in the filled states and at the Fermi level can be too high.", "These states are calculated without spin–orbit coupling, which would split In 5p and Pt 5d."], "values": {"filled_shells": {"Y 4d": {"electrons_per_atom": 2.0, "centre_eV": -2.2, "lower_mark_eV": -6.1, "upper_mark_eV": -0.5}, "Pt 5d": {"electrons_per_atom": 8.9, "centre_eV": -3.66, "lower_mark_eV": -4.7, "upper_mark_eV": -2.5}, "In 5s": {"electrons_per_atom": 1.0, "centre_eV": -6.33, "lower_mark_eV": -8.7, "upper_mark_eV": -2.7}, "In 5p": {"electrons_per_atom": 2.3, "centre_eV": -2.89, "lower_mark_eV": -6.8, "upper_mark_eV": -0.8}}, "states_at_the_fermi_level_per_eV_per_atom": 0.27, "mean_states_per_eV_per_atom_in_ranges_from_the_fermi_level": {"−1.5 to 0 eV": 0.53, "−0.3 to 0 eV": 0.23, "0 to 0.3 eV": 0.28, "0 to 1.5 eV": 0.46}, "shares_at_the_fermi_level_percent": {"Y 4d": 61, "In 5p": 27, "In 5s": 3, "Pt 5d": 3, "the rest": 5}, "states_at_the_fermi_level_per_eV_per_atom_of_its_element": {"Y 4d": 0.49, "Pt 5d": 0.073, "In 5s": 0.016, "In 5p": 0.13}}, "structure": {"cell": {"a": 7.481, "c": 4.464}, "sites": [["Y", "3f", 0.3968, 0, 0], ["Pt", "1a", 0, 0, 0], ["In", "2d", "1/3", "2/3", 0.5], ["In", "3g", 0.7592, 0, 0.5]], "relaxed_in": "r²SCAN", "starting_structure": "a guess, made by putting other elements into another crystal's structure, and relaxing or resizing it with learned potentials"}, "ground_state": {"method": "r²SCAN", "program": "our DFT code", "energy_above_hull_meV_per_atom": 0, "magnetic_order": "none"}, "notes_on_the_results": {"notes": ["Within 1.5 eV of the Fermi level the density of states, per eV and atom and averaged over about 0.1 eV, is highest (0.98) at −1.10 eV. It stays above half of that from −2.03 to −0.68 eV, which reaches beyond those 1.5 eV. Within 1.5 eV of the Fermi level it is lowest (0.23) at −0.20 eV."]}, "run_times": {"this_property": ["Our DFT code, r²SCAN single point with density of states (9 atoms, 288 k-points, 1,500-point k-mesh for the density of states): 27 s on 16 vCPUs (AMD EPYC)."]}}